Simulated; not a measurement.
{"reaction": "IrCl3 + Al(C2H5)3 → Ir(C2H5)Cl2 + Al(C2H5)2Cl", "what": "Exchange of ligands in the gas: Cl on Ir changes places with C2H5 on the Al of Al(C2H5)3.", "about": "One reaction of two uncharged molecules in the gas. The first is a precursor for atomic layer or chemical vapour deposition, a fragment of one or the product of its earlier exchanges, and the other a co-reactant, etchant, by-product or radical that it may meet. Such reactions run where doses overlap, and are only analogues of those on a surface. The reaction was listed by rule, so the same pair may react faster in another way, and its molecules may never have been made. Each is taken as a monomer, though some, such as BH3 and many of Al's, dimerise. Formulas show which atoms are joined, and no multiple bonds.", "method": {"program": "PySCF 2.15.1, in Gaussian basis sets with density fitting. Elements beyond Kr have scalar-relativistic core potentials, and lighter ones no relativity.", "search": "The learned potential OrbMol-v2 searched each molecule's shapes, conformers and spins. It sought the path from random guesses with the bonds half made, and by drawing the free molecules together, and followed each saddle down on both sides. Isomers of one complex are taken to interconvert freely.", "structures": "The lowest few forms of each molecule and the lowest path's saddles were relaxed in ωB97X-D3(BJ), in def2-TZVP with def2-SVP on C and H. So were that path's intermediates, and the reactants' complex and the deepest one where the potential binds them by over 34 kJ/mol, in one whole spin. That functional also gave the harmonic vibrations (by finite differences), the dipoles, the Mayer bond orders and the Hirshfeld charges, whose free atoms are spherical, spin-restricted Hartree–Fock ones.", "energies": "Single points on those structures in def2-TZVPD, with no counterpoise correction. ωB97M-V is the main method, and each molecule has the spin that is lowest in it. Open shells are unrestricted, and so is a singlet saddle, pair's complex or molecule with a partly filled d shell, where ωB97X-D3(BJ) finds that lower. Those states were tested for stability only in that functional, from which the others start. The d⁰ molecules of Cr, Ru and Os were tested too, unless a doubt says otherwise, but are taken as open shells only where all four functionals prefer that by 8 kJ/mol or more, since exact exchange favours it. Other singlet molecules are restricted and untested. r²SCAN has no exact exchange, and usually puts barriers too low. Spin–orbit coupling is left out, but for the levels of free O, OH and halogen atoms, which are from separate first-order PBE0 runs in our DFT code.", "CCSD(T)": "On restricted Hartree–Fock orbitals with a frozen core, in def2-TZVPP, plus MP2's change on going to def2-QZVPP. It isn't extrapolated to a complete basis. Transition metals' outer s and p shells, and the d shells of Ga to Br and In to I, are correlated in these valence bases with no counterpoise correction, which overbinds their saddles and complexes (by up to 26 kJ/mol, or 39%, in a few tests in MP2).", "thermal_terms": "Ideal gases at 1 bar, of rigid rotors with unscaled harmonic vibrations, each in one conformer. The entropy of modes under about 100 cm⁻¹ is damped by Grimme's formula. All the methods share these terms.", "rates": "Transition-state theory from the free reactants over each saddle, with Eckart's tunnelling. That is in series with their meeting, as hard spheres 5 Å across, and with the products' parting, by detailed balance with such a meeting (or for a single product, with its falling apart at kT/h). They're forward rates, in the limit of high pressure, with any complex in a steady state. An error of 10 kJ/mol changes one eightfold at 300 °C. The shared entropies' error can be tenfold too, and isn't in the spread."}, "known_errors": ["Against measurements on small molecules, ωB97M-V missed three of our five marks. Its reaction enthalpies are off by 7 kJ/mol on average (8%) in 27 cases with no transition metal, which passed, and by 20 (24%) in 14 with one, which missed. Its 16 rates of abstraction are off threefold on average, which passed. Its 12 other rates are off twentyfold, and their changes between like cases by 106%, which missed. The worst are its only two of transition metals: Ti(NMe2)4 with NH3 is ten million times too slow, for no known reason, and Fe(CO)4 with H2, which changes spin, 20,000 times too fast. Its 20 activation energies are off by 7 kJ/mol (42%), which missed. In that order CCSD(T), which lacks that Ti case, is off by 6%, 16%, elevenfold, eightfold and 21%. Four more cases have no calculated rate. Nearly all the rates are of silanes and germanes, and none is of Mo, W, Ru, Rh or Ir, nor of an exchange between centres, a silylation, an addition to an oxo or a transfer of O.", "In 47 random cases with a rate, most of them small, a separate search from other random starts gave one over ten times higher in 1 (2%), by 300,000 times, and over ten times lower in 2.", "DFT refines only the potential's lowest saddle for a stage, unless that fails. "], "molecules": {"IrCl3": {"spin": "triplet", "other_spins_over_it_kJ_mol": {"singlet": {"ωB97M-V": 14.1, "PW6B95-D3(BJ)": 18.3, "PBE0-D3(BJ)": 24.4, "r²SCAN-D4": 32.8}}, "reacting_bonds": ["Ir–Cl 2.18 Å, order 1.14"], "charges_e": ["Ir +0.28"], "dipole_D": 1.08, "symmetry_number": 2}, "Al(C2H5)3": {"spin": "singlet", "reacting_bonds": ["Al–C 1.96 Å, order 1.03"], "charges_e": ["Al +0.57"], "dipole_D": 0.0, "symmetry_number": 3}, "Ir(C2H5)Cl2": {"spin": "triplet", "other_spins_over_it_kJ_mol": {"singlet": {"ωB97M-V": 2.0, "PW6B95-D3(BJ)": 3.8, "PBE0-D3(BJ)": 10.3, "r²SCAN-D4": 24.4}}, "reacting_bonds": ["Ir–C 2.02 Å, order 0.98"], "charges_e": ["Ir +0.24"], "dipole_D": 1.78, "symmetry_number": 1}, "Al(C2H5)2Cl": {"spin": "singlet", "reacting_bonds": ["Al–Cl 2.11 Å, order 1.14"], "charges_e": ["Al +0.56"], "dipole_D": 2.16, "symmetry_number": 2}}, "reaction_enthalpy_at_298_K_kJ_mol": {"ωB97M-V": -191.8, "PW6B95-D3(BJ)": -186.5, "PBE0-D3(BJ)": -187.0, "r²SCAN-D4": -188.6, "CCSD(T)": -196.7, "range": "10.2 kJ/mol, 5% of their mean size", "signs": "agree"}, "of_which_zero_point_kJ_mol": 4.3, "reaction_entropy_at_298_K_J_mol_K": 5.8, "ωB97M-V_reaction_free_energy_at_1_bar_kJ_mol": {"100 °C": -194.2, "200 °C": -195.1, "300 °C": -196.1, "400 °C": -197.1}, "paths": [{"whole_spin": "triplet", "tries": 88, "path": "The lowest found. A lower one may exist.", "stages": [{"no_barrier": "On the potential the free reactants can fall together into the products' complex with no barrier. ωB97X-D3(BJ) single points at 23 places on that approach, from -7 to -270 kJ/mol over those molecules in their lowest spins, show none over 4 kJ/mol, though one between two of them wouldn't show, and that functional and basis tend to bind more than ωB97M-V does."}], "lowest_complexes_found": [{"what": "the products' complex", "enthalpy_over_the_free_reactants_at_298_K_kJ_mol": {"ωB97M-V": -306.5, "PW6B95-D3(BJ)": -294.4, "PBE0-D3(BJ)": -295.7, "r²SCAN-D4": -291.0, "range": "15.5 kJ/mol, 5% of their mean size", "signs": "agree"}, "entropy_at_298_K_J_mol_K": -188.5, "parting": ["Ir–Cl 2.45 Å, order 0.45", "Al–C 4.91 Å, order 0.00"], "forming": ["Ir–C 2.03 Å, order 1.00", "Al–Cl 2.27 Å, order 0.72"], "other_bonds_between_the_two": ["Cl–Al 2.33 Å, order 0.58"], "charge_on_the_first_reactants_atoms_e": -0.03, "spin_on_them": 1.9}, {"what": "the reactants' complex", "enthalpy_over_the_free_reactants_at_298_K_kJ_mol": {"ωB97M-V": -104.7, "PW6B95-D3(BJ)": -111.6, "PBE0-D3(BJ)": -104.1, "r²SCAN-D4": -102.3, "range": "9.3 kJ/mol, 9% of their mean size", "signs": "agree"}, "entropy_at_298_K_J_mol_K": -197.3, "parting": ["Ir–Cl 2.33 Å, order 0.56", "Al–C 2.44 Å, order 0.44"], "forming": ["Ir–C 3.39 Å, order 0.02", "Al–Cl 2.35 Å, order 0.64"], "other_bonds_between_the_two": ["Ir–Al 2.56 Å, order 0.55", "Ir–C 2.59 Å, order 0.20", "Ir–H 1.86 Å, order 0.21"], "charge_on_the_first_reactants_atoms_e": -0.31, "spin_on_them": 1.07}]}], "rates": {"no_saddle": "The methods enter only by the reaction's free energy, so their agreement says nothing of the rate's error.", "°C": [100, 200, 300, 400], "log10_rate_constant_cm3_per_molecule_and_s": {"hard spheres": [-9.6, -9.6, -9.5, -9.5]}, "ωB97M-V_log10_chance_per_collision": [0.0, 0.0, 0.0, 0.0], "ωB97M-V_limited_at_300_°C_by": "the reactants' meeting, so this is only a ceiling, and the need to line up can make the real rate far lower"}, "doubts": ["An open 5d shell has strong spin–orbit coupling, which is left out, and can move these energies by tens of kJ/mol.", "Some of these results are doubtful; see the notes after them."], "notes_on_the_results": {"doubts": ["CCSD(T) is unsure for Ir(C2H5)Cl2, whose T1 diagnostic is 0.051.", "In ωB97X-D3(BJ) Ir(C2H5)Cl2 has a singlet form at least 32 kJ/mol lower, in which one C–H bond has parted, so it may not last."]}, "run_times": ["search over shapes, conformers and spins, with the learned potential OrbMol-v2, 4 runs (4 to 22 atoms): 19 to 98 s each on 4 vCPUs (AMD EPYC, Intel Xeon).", "ωB97X-D3(BJ) relaxations and vibrations, and single points in four functionals, in PySCF (4 atoms): 2,136 s on 16 vCPUs (AMD EPYC).", "ωB97X-D3(BJ) relaxations and vibrations, and single points in four functionals, in PySCF, 3 runs (10 to 22 atoms): 462 to 1,463 s each on 8 vCPUs (AMD EPYC, Intel Xeon).", "search for a reaction's path, with the learned potential OrbMol-v2 (26 atoms): 996 s on 16 vCPUs (AMD EPYC).", "ωB97X-D3(BJ) single points along a path, in PySCF (26 atoms): 6,831 s on 16 vCPUs (Intel Xeon).", "ωB97X-D3(BJ) relaxation of a complex, its vibrations, and single points in four functionals, in PySCF, 2 runs (26 atoms): 8,141 to 9,823 s each on 16 vCPUs (AMD EPYC).", "CCSD(T) in a triple-zeta basis, and MP2 in that and a quadruple-zeta one, in PySCF (4 atoms): 628 s on 8 vCPUs (AMD EPYC).", "CCSD(T) in a triple-zeta basis, and MP2 in that and a quadruple-zeta one, in PySCF (22 atoms): 1,993 s on 32 vCPUs (AMD EPYC).", "CCSD(T) in a triple-zeta basis, and MP2 in that and a quadruple-zeta one, in PySCF, 2 runs (10 to 16 atoms): 795 to 5,494 s each on 16 vCPUs (AMD EPYC)."]}